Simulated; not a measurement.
{"formula": "Ca4Au5Sn3", "space_group": "Cm", "property": "plasma frequency and Fermi velocity", "method": {"name": "r²SCAN", "program": "The DFT code and BoltzTraP2 26.3.1", "known_error": "In our tests on 28 metals, its plasma frequencies missed the measured ones by 13% in the median and were mostly too high, most of all in the magnets Fe and FeSn, at 1.7 and 2.6 times the measured."}, "notes": ["BoltzTraP2 interpolated the bands from 1566 irreducible k-points. The sums over the Fermi surface are at 300 K, without spin–orbit coupling. The plasma frequency is Drude's, unscreened. All electrons are taken to have one mean free path λ, which isn't calculated. Correlations that make electrons heavier are left out."], "values": {"plasma_frequency_eV": 2.81, "rms_fermi_velocity_1e5_m_per_s": 4.31, "resistivity_times_mean_free_path_1e-16_ohm_m2": 34.1, "lowest_plasma_frequency_eV": 1.59, "highest_plasma_frequency_eV": 3.84, "resistivity_times_mean_free_path_along_best_axis_1e-16_ohm_m2": 18.0, "resistivity_times_mean_free_path_along_worst_axis_1e-16_ohm_m2": 92.2}, "structure": {"cell": {"a": 11.183, "b": 4.696, "c": 10.896, "beta": 95.71}, "sites": [["Ca", "2a", 0, 0, 0], ["Ca", "2a", 0.2018, 0, 0.2724], ["Ca", "2a", 0.4969, 0, 0.493], ["Ca", "2a", 0.7041, 0, 0.8017], ["Au", "2a", 0.006, 0, 0.7061], ["Au", "2a", 0.29, 0, 0.9916], ["Au", "2a", 0.4952, 0, 0.2046], ["Au", "2a", 0.7035, 0, 0.0865], ["Au", "2a", 0.7849, 0, 0.4845], ["Sn", "2a", 0.2088, 0, 0.5817], ["Sn", "2a", 0.409, 0, 0.7816], ["Sn", "2a", 0.9055, 0, 0.2795]], "relaxed_in": "r²SCAN", "starting_structure": "a guess, made by putting other elements into another crystal's structure, and relaxing or resizing it with learned potentials"}, "ground_state": {"method": "r²SCAN", "program": "dft", "energy_above_hull_meV_per_atom": 9, "magnetic_order": "none"}, "notes_on_the_results": {"notes": ["The plasma frequency is 3.84 eV along b, 2.53 at 3° from [10−1] and 1.59 at 4° from [101], with a root mean square of 2.81. On their own k-mesh, these sums have 0.39 states per eV and atom at the Fermi level.", "The resistivity times λ is 18.0 × 10⁻¹⁶ Ω m² along b, 46.1 at 7° from [10−1] and 92.2 at 9° from [101], with a harmonic mean of 34.1."]}, "run_times": {"this_property": ["r²SCAN single point with band energies, 8 runs (12 atoms, 180 k-points): from 27 s (bands at 86 k-points) to 2.3 min (bands at 320 k-points) on 16 vCPUs (Intel Xeon), summing to 9.3 min.", "BoltzTraP2, band interpolation and Boltzmann transport, 4 runs (12 atoms, 6 bands): from 3 s (86 irreducible k-points) to 16 s (1,566 irreducible k-points) on 4 vCPUs (Intel Xeon), summing to 31 s.", "Together these used 2.5 vCPU-hours."]}}